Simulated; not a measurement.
{"formula": "Sr2BiSb2", "space_group": "Immm", "property": "plasma frequency and Fermi velocity", "method": {"name": "r²SCAN+rVV10", "program": "The DFT code and BoltzTraP2 26.3.1", "known_error": "In our tests on 28 metals, its plasma frequencies missed the measured ones by 13% in the median and were mostly too high, most of all in the magnets Fe and FeSn, at 1.7 and 2.6 times the measured."}, "notes": ["BoltzTraP2 interpolated the bands from 1408 irreducible k-points. The sums over the Fermi surface are at 300 K, without spin–orbit coupling. The plasma frequency is Drude's, unscreened. All electrons are taken to have one mean free path λ, which isn't calculated. Correlations that make electrons heavier are left out."], "values": {"plasma_frequency_eV": 4.36, "rms_fermi_velocity_1e5_m_per_s": 7.7, "resistivity_times_mean_free_path_1e-16_ohm_m2": 22.6, "lowest_plasma_frequency_eV": 1.12, "highest_plasma_frequency_eV": 6.7, "resistivity_times_mean_free_path_along_best_axis_1e-16_ohm_m2": 10.5, "resistivity_times_mean_free_path_along_worst_axis_1e-16_ohm_m2": 168}, "structure": {"cell": {"a": 4.548, "b": 7.707, "c": 9.464}, "sites": [["Sr", "4i", 0, 0, 0.2787], ["Bi", "2b", 0, 0.5, 0.5], ["Sb", "4g", 0, 0.3, 0]], "relaxed_in": "r²SCAN+rVV10", "starting_structure": "a guess, made by putting other elements into another crystal's structure, and relaxing or resizing it with learned potentials"}, "ground_state": {"method": "r²SCAN+rVV10", "program": "dft", "energy_above_hull_meV_per_atom": 4, "magnetic_order": "none"}, "notes_on_the_results": {"notes": ["The plasma frequency is 6.70 eV along b, 3.32 along a and 1.12 along c, with a root mean square of 4.36. On their own k-mesh, these sums have 0.41 states per eV and atom at the Fermi level.", "The resistivity times λ is 10.5 × 10⁻¹⁶ Ω m² along b, 31.6 along a and 168 along c, with a harmonic mean of 22.6."]}, "run_times": {"this_property": ["r²SCAN+rVV10 single point with band energies (5 atoms, 288 k-points, bands at 98 k-points): 17 s on 4 vCPUs (AMD EPYC).", "r²SCAN+rVV10 single point with band energies, 6 runs (5 atoms, 288 k-points): from 8 s (bands at 200 k-points) to 32 s (bands at 1,408 k-points) on 16 vCPUs (AMD EPYC), summing to 1.7 min.", "BoltzTraP2, band interpolation and Boltzmann transport, 4 runs (5 atoms): from 8 s (3 bands, 98 irreducible k-points) to 14 s (4 bands, 1,408 irreducible k-points) on 4 vCPUs (Intel Xeon), summing to 40 s.", "Together these used 31 vCPU-minutes."]}}